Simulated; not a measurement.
{"formula": "CmO(OH)", "space_group": "P2_1/m", "property": "magnetic ground state among collinear orders", "method": {"name": "r²SCAN", "program": "dft", "known_error": "On compounds of Ce, Yb and the actinides in our tests, it told rightly whether a magnet has a net moment or is an antiferromagnet in 29 of 41, and gave moments to 30 of 43 that have no magnetic order."}, "notes": ["The moments are spins alone, and a site's is that within a sphere whose radius is about 0.4 of its atom's shortest bond.", "The values with spin–orbit coupling rest on a further run, with no atom moved and the spins started along c. All the others leave it out.", "Nearly all the compounds of Cm from which the hull is built are copies of like elements' compounds, so a missing competing phase is likelier than usual.", "The fillings of the 5f orbitals in these states weren't compared, so some of the difference between them may not be a coupling of the spins.", "The gap in r²SCAN is typically 20 to 30% too narrow, by our tests.", "With spin–orbit coupling a gap in r²SCAN is usually too narrow, so it needn't be nearer the real one than the gap without."], "caution": "Some of these results are doubtful; see the notes after them.", "structure": {"cell": {"a": 4.39, "b": 3.795, "c": 6.23, "beta": 108.64}, "sites": [["Cm", "2e", 0.1642, 0.25, 0.3082], ["O", "2e", 0.7378, 0.25, 0.4576], ["O", "2e", 0.7427, 0.25, 0.9389], ["H", "2e", 0.5193, 0.25, 0.9289]], "relaxed_in": "r²SCAN", "starting_structure": "a guess, made by putting other elements into another crystal's structure, with its cell estimated from like compounds, by learned potentials and a fit to DFT's volumes"}, "values": {"magnetic_order": "antiferromagnetic", "kind_of_order_is_decided_in_this_method": true, "net_moment_μB_per_formula_unit": 0.0, "site_moments_μB": {"Cm": [6.39, -6.39]}, "with_spin_orbit": {"sizes_of_spin_moments_μB": {"Cm": 6.21}}, "without_it_on_the_same_k_points": {"sizes_of_spin_moments_μB": {"Cm": 6.39}}, "list_of_orders": [{"order": "the ground state's order (spins opposed in all of the Cm–Cm pairs at 3.68 Å, all at 4.11 Å, none at 4.39 Å and none at 6.23 Å)", "energy_meV_per_magnetic_atom": -26}, {"order": "spins opposed in all of the Cm–Cm pairs at 3.68 Å, none at 4.11 Å, none at 4.39 Å and all at 6.23 Å", "energy_meV_per_magnetic_atom": -24}, {"order": "spins opposed in half of the Cm–Cm pairs at 3.68 Å, half at 4.11 Å, all at 4.39 Å and none at 6.23 Å", "energy_meV_per_magnetic_atom": -21}, {"order": "spins opposed in half of the Cm–Cm pairs at 3.68 Å, half at 4.11 Å, all at 4.39 Å and all at 6.23 Å", "energy_meV_per_magnetic_atom": -21}, {"order": "parallel spins", "energy_meV_per_magnetic_atom": 0}]}, "ground_state": {"method": "r²SCAN", "program": "dft", "energy_above_hull_meV_per_atom": 0}, "notes_on_the_results": {"notes": ["By their coarse meshes of k-points, the list's energies can be several meV off.", "Spins are opposed in all of the Cm–Cm pairs at 3.68 Å and in none at 3.79 Å. The spins form alternating (001) layers, 2.3 to 3.6 Å apart.", "This is the lowest state found from 12 collinear starts. The list's distances and energies, per Cm, are from rougher runs with fewer k-points, on the structure relaxed from parallel spins. With the full k-points, and relaxed only where that promised a gain, this state lies 26 meV per Cm below parallel spins. Relaxing this order promised next to no gain, so its structure is the one to which the parallel start relaxed. The list leaves out further states, from −19.2 up."]}}